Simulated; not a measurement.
{"formula": "Ra4CaCu2O6(CO3)", "space_group": "Amm2", "property": "orbital make-up of the electronic states", "method": {"name": "r²SCAN+U (U = 3 eV on Cu), with Löwdin's projections of the states", "program": "our DFT code", "known_error": "In our tests on eleven compounds of Cr to Ni, VASP's U, which acts on other orbitals than our DFT code's, gave the d states 1 to 9 points more of the valence edge, in one made the lowest empty state another band's, and moved the d states' centre up by up to 0.4 eV and the anion's p down by up to 0.6 in the five where those were compared, while another choice of orbitals often changes a share by 10 to 60% of itself."}, "notes": ["Our DFT code projects the states on free atoms' orbitals, made orthogonal by Löwdin's method, and our own script averages over energy, so counts and shares are approximate.", "A shell's centre is the mean energy of the middle 80% of its filled states, over all its element's atoms, and its marks are the means around their 10% and 90% points. Its count includes its share of the bonds, so a formally empty shell has one too.", "What a shell has below the lowest energy that is counted, as in the 2s bands of N, O and F, is left out, so its count can be short.", "Energies are from the valence-band top, and states are counted down to −12 eV. A shell may have gaps between its marks, so its centre is a mean and needn't be a level. Weight in a distant band can pull a mark far out, and the centre too.", "The U lowers the filled states of the shell that it acts on and raises the empty ones, so these figures depend on its size.", "The shares of the highest filled and the lowest empty state are means over any states that are degenerate with them. Those within 0.3 eV can differ, since a flatter band nearby can outweigh that state.", "The rest of the states lies in shells that aren't named, such as most elements' outer s, or in no orbital, as between the atoms. Most metals' empty p shells aren't projected on, so their neighbours' counts and shares take in part of that weight.", "The empty d shells of Ra and Ca are projected on for the shares, and not for the counts.", "The d shells of Ra and Ca are wide enough to take in part of the neighbours' states, so their weight in the filled states can be too high.", "The values leave out spin–orbit coupling.", "The remaining notes are on the crystal's structure and ground state.", "Nearly all the compounds of Ra from which the hull is built are copies of like elements' compounds, so a missing competing phase is likelier than usual.", "In our tests on oxides, the gap in r²SCAN with a U missed measured ones by 0.5 eV on average, and was about as often too wide as too narrow."], "caution": "Some of these results are doubtful; see the notes after them.", "structure": {"cell": {"a": 8.319, "b": 8.179, "c": 8.406}, "sites": [["Ra", "8f", 0.2372, 0.2471, 0], ["Ca", "2a", 0, 0, 0.2545], ["Cu", "2a", 0, 0, 0.7507], ["Cu", "2b", 0.5, 0, 0.2645], ["C", "2b", 0.5, 0, 0.7803], ["O", "2a", 0, 0, 0.53], ["O", "2a", 0, 0, 0.9736], ["O", "2b", 0.5, 0, 0.9343], ["O", "4c", 0.2812, 0, 0.2621], ["O", "4c", 0.3647, 0, 0.706], ["O", "4d", 0, 0.2246, 0.7508]], "relaxed_in": "r²SCAN+U (U = 3 eV on Cu)", "starting_structure": "a guess, made by putting other elements into another crystal's structure, with its cell estimated from like compounds, by learned potentials and a fit to DFT's volumes"}, "values": {"filled_shells": {"Cu 3d": {"electrons_per_atom": 9.3, "centre_eV": -3.38, "lower_mark_eV": -5.4, "upper_mark_eV": -0.9}, "C 2p": {"electrons_per_atom": 1.4, "centre_eV": -7.14, "lower_mark_eV": -8.2, "upper_mark_eV": -7.0}, "O 2p": {"electrons_per_atom": 5.2, "centre_eV": -2.72, "lower_mark_eV": -6.8, "upper_mark_eV": -0.9}}, "shares_within_0.3_eV_of_the_valence_band_top_percent": {"O 2p": 62, "Cu 3d": 31, "Ra 6d": 2, "Ca 3d": 1, "the rest": 4}, "shares_within_0.3_eV_of_the_conduction_band_bottom_percent": {"O 2p": 50, "Cu 3d": 36, "Ca 3d": 4, "Ra 6d": 2, "the rest": 8}, "shares_of_the_highest_filled_state_percent": {"O 2p": 67, "Cu 3d": 29, "the rest": 4}, "shares_of_the_lowest_empty_state_percent": {"O 2p": 46, "Cu 3d": 37, "Ca 3d": 3, "Ra 6d": 3, "the rest": 10}}, "ground_state": {"method": "r²SCAN+U", "program": "our DFT code", "energy_above_hull_meV_per_atom": 0, "magnetic_order": "none"}, "run_times": {"this_property": ["Our DFT code, r²SCAN+U single point with density of states, 2 runs (17 atoms, 100 k-points, 700-point k-mesh for the density of states): 1.8 to 1.9 min each on 16 vCPUs (Intel Xeon).", "Of these, the runs added for the analysis of the shells (methods run: r²SCAN+U) used 29 vCPU-minutes.", "Of these, the runs added for the analysis of the band edges (methods run: r²SCAN+U) used 30 vCPU-minutes.", "A calculation may also rest on runs that weren't added for it."]}}